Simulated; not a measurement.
{"series": "Reactions of GeCl4 in the gas: insertion at Ge–Cl", "what_changes": "the other molecule", "about": "These values are gathered from the members' own records, and the series may have further members that aren't given here. A pair of members is compared in the methods that have both. The methods disagree on it if two put it in opposite orders, each by more than any stated margin, and it's otherwise too close to tell if one is within that margin. Signs are counted likewise. A percentage is null where the mean size is within the margin. Agreement between methods doesn't show that they're right.", "quantities": [{"quantity": "the reaction's enthalpy at 298 K, in kJ/mol", "methods_and_checks": ["Single points in def2-TZVPD in PySCF, on ωB97X-D3(BJ) structures (or in a few cases ωB97X-V's) that the learned potential OrbMol-v2 proposed, with harmonic thermal terms. Each is one reaction of free molecules in the gas, which was listed by rule, and the pair may react faster in another way. Against measurements on small molecules, ωB97M-V missed three of our five marks. Its reaction enthalpies are off by 7 kJ/mol on average (8%) in 27 cases with no transition metal, which passed, and by 20 (24%) in 14 with one, which missed. Its 16 rates of abstraction are off threefold on average, which passed. Its 12 other rates are off twentyfold, and their changes between like cases by 106%, which missed. The worst are its only two of transition metals: Ti(NMe2)4 with NH3 is ten million times too slow, for no known reason, and Fe(CO)4 with H2, which changes spin, 20,000 times too fast. Its 20 activation energies are off by 7 kJ/mol (42%), which missed. In that order CCSD(T), which lacks that Ti case, is off by 6%, 16%, elevenfold, eightfold and 21%. Four more cases have no calculated rate. Nearly all the rates are of silanes and germanes, and none is of Mo, W, Ru, Rh or Ir, nor of an exchange between centres, a silylation, an addition to an oxo or a transfer of O."], "members": [{"member": "GeCl4 + GeH2 → GeH2ClGeCl3", "note": "Its own record has doubts.", "ωB97M-V": -191.8, "PW6B95-D3(BJ)": -198.9, "PBE0-D3(BJ)": -213.3, "r²SCAN-D4": -215.3}, {"member": "GeCl4 + SiCl2 → GeCl3SiCl3", "note": "Its own record has doubts.", "ωB97M-V": -176.1, "PW6B95-D3(BJ)": -183.9, "PBE0-D3(BJ)": -199.4, "r²SCAN-D4": -201.0}, {"member": "GeCl4 + SiF2 → GeCl3SiClF2", "note": "Its own record has doubts.", "ωB97M-V": -162.1, "PW6B95-D3(BJ)": -173.8, "PBE0-D3(BJ)": -188.8, "r²SCAN-D4": -196.9}, {"member": "GeCl4 + SiH2 → GeCl3SiH2Cl", "note": "Its own record has doubts.", "ωB97M-V": -267.9, "PW6B95-D3(BJ)": -280.9, "PBE0-D3(BJ)": -292.3, "r²SCAN-D4": -296.7}, {"member": "GeCl4 + SiHCl → GeCl3SiHCl2", "note": "Its own record has doubts.", "ωB97M-V": -228.3, "PW6B95-D3(BJ)": -238.1, "PBE0-D3(BJ)": -251.7, "r²SCAN-D4": -255.4}], "agreement": {"margin": 4.0, "all methods": {"on_each_member's_sign": {"agree": 5, "disagree": 0}, "on_each_pair's_order": {"agree": 10, "disagree": 0}}, "PW6B95-D3(BJ) against ωB97M-V": {"on_each_member's_sign": {"agree": 5, "disagree": 0}, "on_each_pair's_order": {"agree": 10, "disagree": 0}, "mean_difference": -9.88, "mean_absolute_difference_as_percent_of_the_mean_size": 4.8, "mean_absolute_difference_in_changes_between_members_as_percent_of_their_mean_size": 6.0}, "PBE0-D3(BJ) against ωB97M-V": {"on_each_member's_sign": {"agree": 5, "disagree": 0}, "on_each_pair's_order": {"agree": 10, "disagree": 0}, "mean_difference": -23.9, "mean_absolute_difference_as_percent_of_the_mean_size": 11.6, "mean_absolute_difference_in_changes_between_members_as_percent_of_their_mean_size": 4.4}, "r²SCAN-D4 against ωB97M-V": {"on_each_member's_sign": {"agree": 5, "disagree": 0}, "on_each_pair's_order": {"agree": 10, "disagree": 0}, "mean_difference": -27.8, "mean_absolute_difference_as_percent_of_the_mean_size": 13.6, "mean_absolute_difference_in_changes_between_members_as_percent_of_their_mean_size": 10.0}}}, {"quantity": "the enthalpy of the fastest path's highest saddle over the free reactants at 298 K, in kJ/mol", "methods_and_checks": ["Single points in def2-TZVPD in PySCF, on ωB97X-D3(BJ) structures (or in a few cases ωB97X-V's) that the learned potential OrbMol-v2 proposed, with harmonic thermal terms. Each is one reaction of free molecules in the gas, which was listed by rule, and the pair may react faster in another way. Against measurements on small molecules, ωB97M-V missed three of our five marks. Its reaction enthalpies are off by 7 kJ/mol on average (8%) in 27 cases with no transition metal, which passed, and by 20 (24%) in 14 with one, which missed. Its 16 rates of abstraction are off threefold on average, which passed. Its 12 other rates are off twentyfold, and their changes between like cases by 106%, which missed. The worst are its only two of transition metals: Ti(NMe2)4 with NH3 is ten million times too slow, for no known reason, and Fe(CO)4 with H2, which changes spin, 20,000 times too fast. Its 20 activation energies are off by 7 kJ/mol (42%), which missed. In that order CCSD(T), which lacks that Ti case, is off by 6%, 16%, elevenfold, eightfold and 21%. Four more cases have no calculated rate. Nearly all the rates are of silanes and germanes, and none is of Mo, W, Ru, Rh or Ir, nor of an exchange between centres, a silylation, an addition to an oxo or a transfer of O."], "members": [{"member": "GeCl4 + GeH2 → GeH2ClGeCl3", "note": "Its own record has doubts.", "ωB97M-V": -5.2, "PW6B95-D3(BJ)": -14.7, "PBE0-D3(BJ)": -21.0, "r²SCAN-D4": -23.2}, {"member": "GeCl4 + SiCl2 → GeCl3SiCl3", "note": "Its own record has doubts.", "ωB97M-V": 38.1, "PW6B95-D3(BJ)": 25.2, "PBE0-D3(BJ)": 15.0, "r²SCAN-D4": 13.3}, {"member": "GeCl4 + SiF2 → GeCl3SiClF2", "note": "Its own record has doubts.", "ωB97M-V": 55.8, "PW6B95-D3(BJ)": 41.9, "PBE0-D3(BJ)": 32.1, "r²SCAN-D4": 26.8}, {"member": "GeCl4 + SiHCl → GeCl3SiHCl2", "note": "Its own record has doubts.", "ωB97M-V": 4.3, "PW6B95-D3(BJ)": -7.5, "PBE0-D3(BJ)": -15.2, "r²SCAN-D4": -15.0}], "agreement": {"margin": 4.0, "all methods": {"on_each_member's_sign": {"agree": 3, "disagree": 1}, "on_each_pair's_order": {"agree": 6, "disagree": 0}}, "PW6B95-D3(BJ) against ωB97M-V": {"on_each_member's_sign": {"agree": 3, "disagree": 1}, "on_each_pair's_order": {"agree": 6, "disagree": 0}, "mean_difference": -12.0, "mean_absolute_difference_as_percent_of_the_mean_size": 46.5, "mean_absolute_difference_in_changes_between_members_as_percent_of_their_mean_size": 6.6}, "PBE0-D3(BJ) against ωB97M-V": {"on_each_member's_sign": {"agree": 3, "disagree": 1}, "on_each_pair's_order": {"agree": 6, "disagree": 0}, "mean_difference": -20.5, "mean_absolute_difference_as_percent_of_the_mean_size": 79.4, "mean_absolute_difference_in_changes_between_members_as_percent_of_their_mean_size": 12.6}, "r²SCAN-D4 against ωB97M-V": {"on_each_member's_sign": {"agree": 3, "disagree": 1}, "on_each_pair's_order": {"agree": 6, "disagree": 0}, "mean_difference": -22.8, "mean_absolute_difference_as_percent_of_the_mean_size": 88.1, "mean_absolute_difference_in_changes_between_members_as_percent_of_their_mean_size": 17.8}}}]}